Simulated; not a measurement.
{"series": "Diffusion of B along grain boundaries of Ir (fcc)", "what_changes": "the boundary", "about": "These values are gathered from the members' own records, and the series may have further members that aren't given here. A pair of members is compared in the methods that have both. The methods disagree on it if two put it in opposite orders, each by more than any stated margin, and it's otherwise too close to tell if one is within that margin. Signs are counted likewise. A percentage is null where the mean size is within the margin. Agreement between methods doesn't show that they're right.", "quantities": [{"quantity": "activation energy in the easiest direction, in eV", "methods_and_checks": ["r²SCAN forms and saddles in the DFT code, from a learned potential's search, with the other methods as single points on those structures, scaled to their own lattices. They're at 0 K, with one defect in a small periodic cell. Each activation energy counts from the lowest state in its own cell, so a boundary that binds the mover can have a higher one than the crystal and still carry more. H, B, C, N and O were made to travel only as interstitials. This sort missed its lab check, of activation energies in metals. Differences between guests in one metal were off by 0.41 eV, or 148% of their measured size. Differences between metals' self-diffusion were off by 0.50 eV, or 54% of their measured size. Most guests' measurements are of the triple product, which includes segregation, and were compared with the route's top over the guest in the perfect crystal. The median of three of our higher-energy boundaries stood for a polycrystal. Each was taken in its easiest direction, though a real polycrystal needs the harder ones too."], "members": [{"member": "Σ3 (111)[1-10] symmetric tilt boundary", "r²SCAN": 1.75, "PBEsol": 1.88, "RPBE": 1.67}, {"member": "Σ11 (113)[1-10] symmetric tilt boundary", "r²SCAN": 2.16, "PBEsol": 2.39, "RPBE": 2.04}, {"member": "Σ3 (112)[1-10] symmetric tilt boundary", "r²SCAN": 1.07, "PBEsol": 1.19, "RPBE": 1.02}, {"member": "Σ9 (221)[1-10] symmetric tilt boundary", "r²SCAN": 0.31, "PBEsol": 0.36, "RPBE": 0.28}, {"member": "Σ5 (001) twist boundary", "note": "For B as an interstitial, at the boundary: in this narrow cell it can travel through its periodic image, by a closed row of displaced atoms or by leaving a part of itself behind, which is no lone defect's route. Such forms, and the hops whose proposed paths do so, were set aside. ", "r²SCAN": 1.81, "PBEsol": 1.85, "RPBE": 1.65}, {"member": "Σ7 (321)[-111] symmetric tilt boundary", "r²SCAN": 0.92, "PBEsol": 1.14, "RPBE": 0.87}, {"member": "Σ9 (114)[1-10] symmetric tilt boundary", "r²SCAN": 0.59, "PBEsol": 0.68, "RPBE": 0.57}, {"member": "Σ5 (210)[001] symmetric tilt boundary", "r²SCAN": 1.54, "PBEsol": 1.63, "RPBE": 1.46}, {"member": "Σ5 (310)[001] symmetric tilt boundary", "r²SCAN": 1.02, "PBEsol": 1.17, "RPBE": 0.95}], "agreement": {"margin": 0.05, "all methods": {"on_each_member's_sign": {"agree": 9, "disagree": 0}, "on_each_pair's_order": {"agree": 32, "disagree": 0, "too_close_to_tell": 4}}, "PBEsol against r²SCAN": {"on_each_member's_sign": {"agree": 9, "disagree": 0}, "on_each_pair's_order": {"agree": 32, "disagree": 0, "too_close_to_tell": 4}, "mean_difference": 0.124, "mean_absolute_difference_as_percent_of_the_mean_size": 10.0, "mean_absolute_difference_in_changes_between_members_as_percent_of_their_mean_size": 10.8}, "RPBE against r²SCAN": {"on_each_member's_sign": {"agree": 9, "disagree": 0}, "on_each_pair's_order": {"agree": 34, "disagree": 0, "too_close_to_tell": 2}, "mean_difference": -0.0733, "mean_absolute_difference_as_percent_of_the_mean_size": 5.9, "mean_absolute_difference_in_changes_between_members_as_percent_of_their_mean_size": 6.9}}}, {"quantity": "segregation energy of the lowest state, in eV (negative where it's bound)", "methods_and_checks": ["r²SCAN forms and saddles in the DFT code, from a learned potential's search, with the other methods as single points on those structures, scaled to their own lattices. They're at 0 K, with one defect in a small periodic cell. Each activation energy counts from the lowest state in its own cell, so a boundary that binds the mover can have a higher one than the crystal and still carry more. H, B, C, N and O were made to travel only as interstitials. This sort missed its lab check, of activation energies in metals. Differences between guests in one metal were off by 0.41 eV, or 148% of their measured size. Differences between metals' self-diffusion were off by 0.50 eV, or 54% of their measured size. Most guests' measurements are of the triple product, which includes segregation, and were compared with the route's top over the guest in the perfect crystal. The median of three of our higher-energy boundaries stood for a polycrystal. Each was taken in its easiest direction, though a real polycrystal needs the harder ones too."], "members": [{"member": "Σ3 (111)[1-10] symmetric tilt boundary", "r²SCAN": 0.03, "PBEsol": 0.01, "RPBE": 0.02}, {"member": "Σ11 (113)[1-10] symmetric tilt boundary", "r²SCAN": -1.12, "PBEsol": -1.25, "RPBE": -1.04}, {"member": "Σ3 (112)[1-10] symmetric tilt boundary", "r²SCAN": -1.59, "PBEsol": -1.73, "RPBE": -1.45}, {"member": "Σ9 (221)[1-10] symmetric tilt boundary", "r²SCAN": -1.74, "PBEsol": -1.9, "RPBE": -1.55}, {"member": "Σ5 (001) twist boundary", "note": "For B as an interstitial, at the boundary: in this narrow cell it can travel through its periodic image, by a closed row of displaced atoms or by leaving a part of itself behind, which is no lone defect's route. Such forms, and the hops whose proposed paths do so, were set aside. ", "r²SCAN": -1.37, "PBEsol": -1.49, "RPBE": -1.25}, {"member": "Σ7 (321)[-111] symmetric tilt boundary", "r²SCAN": -1.63, "PBEsol": -1.86, "RPBE": -1.48}, {"member": "Σ9 (114)[1-10] symmetric tilt boundary", "r²SCAN": -1.68, "PBEsol": -1.89, "RPBE": -1.55}, {"member": "Σ5 (210)[001] symmetric tilt boundary", "r²SCAN": -1.85, "PBEsol": -1.9, "RPBE": -1.68}, {"member": "Σ5 (310)[001] symmetric tilt boundary", "r²SCAN": -1.77, "PBEsol": -1.95, "RPBE": -1.6}], "agreement": {"margin": 0.05, "all methods": {"on_each_member's_sign": {"agree": 8, "disagree": 0, "too_close_to_tell": 1}, "on_each_pair's_order": {"agree": 26, "disagree": 0, "too_close_to_tell": 10}}, "PBEsol against r²SCAN": {"on_each_member's_sign": {"agree": 8, "disagree": 0, "too_close_to_tell": 1}, "on_each_pair's_order": {"agree": 27, "disagree": 0, "too_close_to_tell": 9}, "mean_difference": -0.138, "mean_absolute_difference_as_percent_of_the_mean_size": 9.7, "mean_absolute_difference_in_changes_between_members_as_percent_of_their_mean_size": 14.3}, "RPBE against r²SCAN": {"on_each_member's_sign": {"agree": 8, "disagree": 0, "too_close_to_tell": 1}, "on_each_pair's_order": {"agree": 31, "disagree": 0, "too_close_to_tell": 5}, "mean_difference": 0.127, "mean_absolute_difference_as_percent_of_the_mean_size": 9.1, "mean_absolute_difference_in_changes_between_members_as_percent_of_their_mean_size": 11.6}}}, {"quantity": "activation energy in the easiest direction less the perfect crystal's, in eV", "methods_and_checks": ["r²SCAN forms and saddles in the DFT code, from a learned potential's search, with the other methods as single points on those structures, scaled to their own lattices. They're at 0 K, with one defect in a small periodic cell. Each activation energy counts from the lowest state in its own cell, so a boundary that binds the mover can have a higher one than the crystal and still carry more. H, B, C, N and O were made to travel only as interstitials. This sort missed its lab check, of activation energies in metals. Differences between guests in one metal were off by 0.41 eV, or 148% of their measured size. Differences between metals' self-diffusion were off by 0.50 eV, or 54% of their measured size. Most guests' measurements are of the triple product, which includes segregation, and were compared with the route's top over the guest in the perfect crystal. The median of three of our higher-energy boundaries stood for a polycrystal. Each was taken in its easiest direction, though a real polycrystal needs the harder ones too."], "members": [{"member": "Σ3 (111)[1-10] symmetric tilt boundary", "r²SCAN": -0.65, "PBEsol": -0.62, "RPBE": -0.59}, {"member": "Σ11 (113)[1-10] symmetric tilt boundary", "r²SCAN": -0.24, "PBEsol": -0.11, "RPBE": -0.22}, {"member": "Σ3 (112)[1-10] symmetric tilt boundary", "r²SCAN": -1.33, "PBEsol": -1.31, "RPBE": -1.24}, {"member": "Σ9 (221)[1-10] symmetric tilt boundary", "r²SCAN": -2.09, "PBEsol": -2.14, "RPBE": -1.98}, {"member": "Σ5 (001) twist boundary", "note": "For B as an interstitial, at the boundary: in this narrow cell it can travel through its periodic image, by a closed row of displaced atoms or by leaving a part of itself behind, which is no lone defect's route. Such forms, and the hops whose proposed paths do so, were set aside. ", "r²SCAN": -0.59, "PBEsol": -0.65, "RPBE": -0.61}, {"member": "Σ7 (321)[-111] symmetric tilt boundary", "r²SCAN": -1.48, "PBEsol": -1.36, "RPBE": -1.39}, {"member": "Σ9 (114)[1-10] symmetric tilt boundary", "r²SCAN": -1.81, "PBEsol": -1.82, "RPBE": -1.69}, {"member": "Σ5 (210)[001] symmetric tilt boundary", "r²SCAN": -0.86, "PBEsol": -0.87, "RPBE": -0.8}, {"member": "Σ5 (310)[001] symmetric tilt boundary", "r²SCAN": -1.38, "PBEsol": -1.33, "RPBE": -1.31}], "agreement": {"margin": 0.05, "all methods": {"on_each_member's_sign": {"agree": 9, "disagree": 0}, "on_each_pair's_order": {"agree": 32, "disagree": 0, "too_close_to_tell": 4}}, "PBEsol against r²SCAN": {"on_each_member's_sign": {"agree": 9, "disagree": 0}, "on_each_pair's_order": {"agree": 32, "disagree": 0, "too_close_to_tell": 4}, "mean_difference": 0.0244, "mean_absolute_difference_as_percent_of_the_mean_size": 4.6, "mean_absolute_difference_in_changes_between_members_as_percent_of_their_mean_size": 10.8}, "RPBE against r²SCAN": {"on_each_member's_sign": {"agree": 9, "disagree": 0}, "on_each_pair's_order": {"agree": 34, "disagree": 0, "too_close_to_tell": 2}, "mean_difference": 0.0667, "mean_absolute_difference_as_percent_of_the_mean_size": 6.1, "mean_absolute_difference_in_changes_between_members_as_percent_of_their_mean_size": 6.9}}}, {"quantity": "activation energy of that mover's dilute flux in the easiest direction less the perfect crystal's, in eV (with the segregation energy counted)", "methods_and_checks": ["r²SCAN forms and saddles in the DFT code, from a learned potential's search, with the other methods as single points on those structures, scaled to their own lattices. They're at 0 K, with one defect in a small periodic cell. Each activation energy counts from the lowest state in its own cell, so a boundary that binds the mover can have a higher one than the crystal and still carry more. H, B, C, N and O were made to travel only as interstitials. This sort missed its lab check, of activation energies in metals. Differences between guests in one metal were off by 0.41 eV, or 148% of their measured size. Differences between metals' self-diffusion were off by 0.50 eV, or 54% of their measured size. Most guests' measurements are of the triple product, which includes segregation, and were compared with the route's top over the guest in the perfect crystal. The median of three of our higher-energy boundaries stood for a polycrystal. Each was taken in its easiest direction, though a real polycrystal needs the harder ones too."], "members": [{"member": "Σ3 (111)[1-10] symmetric tilt boundary", "r²SCAN": -0.62, "PBEsol": -0.61, "RPBE": -0.57}, {"member": "Σ11 (113)[1-10] symmetric tilt boundary", "r²SCAN": -1.36, "PBEsol": -1.37, "RPBE": -1.26}, {"member": "Σ3 (112)[1-10] symmetric tilt boundary", "r²SCAN": -2.92, "PBEsol": -3.04, "RPBE": -2.69}, {"member": "Σ9 (221)[1-10] symmetric tilt boundary", "r²SCAN": -3.83, "PBEsol": -4.04, "RPBE": -3.54}, {"member": "Σ5 (001) twist boundary", "note": "For B as an interstitial, at the boundary: in this narrow cell it can travel through its periodic image, by a closed row of displaced atoms or by leaving a part of itself behind, which is no lone defect's route. Such forms, and the hops whose proposed paths do so, were set aside. ", "r²SCAN": -1.96, "PBEsol": -2.14, "RPBE": -1.86}, {"member": "Σ7 (321)[-111] symmetric tilt boundary", "r²SCAN": -3.12, "PBEsol": -3.22, "RPBE": -2.88}, {"member": "Σ9 (114)[1-10] symmetric tilt boundary", "r²SCAN": -3.49, "PBEsol": -3.71, "RPBE": -3.24}, {"member": "Σ5 (210)[001] symmetric tilt boundary", "r²SCAN": -2.71, "PBEsol": -2.78, "RPBE": -2.48}, {"member": "Σ5 (310)[001] symmetric tilt boundary", "r²SCAN": -3.15, "PBEsol": -3.28, "RPBE": -2.9}], "agreement": {"margin": 0.05, "all methods": {"on_each_member's_sign": {"agree": 9, "disagree": 0}, "on_each_pair's_order": {"agree": 35, "disagree": 0, "too_close_to_tell": 1}}, "PBEsol against r²SCAN": {"on_each_member's_sign": {"agree": 9, "disagree": 0}, "on_each_pair's_order": {"agree": 35, "disagree": 0, "too_close_to_tell": 1}, "mean_difference": -0.114, "mean_absolute_difference_as_percent_of_the_mean_size": 4.5, "mean_absolute_difference_in_changes_between_members_as_percent_of_their_mean_size": 8.0}, "RPBE against r²SCAN": {"on_each_member's_sign": {"agree": 9, "disagree": 0}, "on_each_pair's_order": {"agree": 35, "disagree": 0, "too_close_to_tell": 1}, "mean_difference": 0.193, "mean_absolute_difference_as_percent_of_the_mean_size": 7.5, "mean_absolute_difference_in_changes_between_members_as_percent_of_their_mean_size": 7.8}}}]}